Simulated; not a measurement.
{"formula": "LaRhPdIn2", "space_group": "P4/nmm", "property": "plasma frequency and Fermi velocity", "method": {"name": "r²SCAN", "program": "The DFT code and BoltzTraP2 26.3.1", "known_error": "In our tests on 28 metals, its plasma frequencies missed the measured ones by 13% in the median and were mostly too high, most of all in the magnets Fe and FeSn, at 1.7 and 2.6 times the measured."}, "notes": ["BoltzTraP2 interpolated the bands from 594 irreducible k-points. The sums over the Fermi surface are at 300 K, without spin–orbit coupling. The plasma frequency is Drude's, unscreened. All electrons are taken to have one mean free path λ, which isn't calculated. Correlations that make electrons heavier are left out."], "values": {"plasma_frequency_eV": 3.94, "rms_fermi_velocity_1e5_m_per_s": 4.84, "resistivity_times_mean_free_path_1e-16_ohm_m2": 16.9, "lowest_plasma_frequency_eV": 3.36, "highest_plasma_frequency_eV": 4.2, "resistivity_times_mean_free_path_along_best_axis_1e-16_ohm_m2": 14.5, "resistivity_times_mean_free_path_along_worst_axis_1e-16_ohm_m2": 25.2}, "structure": {"origin_choice": 2, "cell": {"a": 4.594, "c": 10.641}, "sites": [["La", "2c", 0.25, 0.25, 0.2292], ["Pd", "2c", 0.25, 0.25, 0.6326], ["Rh", "2a", 0.75, 0.25, 0], ["In", "2b", 0.75, 0.25, 0.5], ["In", "2c", 0.25, 0.25, 0.8777]], "relaxed_in": "r²SCAN", "starting_structure": "a guess, made by putting other elements into a known structure and scaling its cell"}, "ground_state": {"method": "r²SCAN", "program": "dft", "energy_above_hull_meV_per_atom": 58, "magnetic_order": "none"}, "notes_on_the_results": {"notes": ["The plasma frequency is 4.20 eV in the ab plane and 3.36 along c, with a root mean square of 3.94. On their own k-mesh, these sums have 0.57 states per eV and atom at the Fermi level.", "The resistivity times λ is 14.5 × 10⁻¹⁶ Ω m² in the ab plane and 25.2 along c, with a harmonic mean of 16.9."]}, "run_times": {"this_property": ["r²SCAN single point with band energies (10 atoms, 196 k-points, bands at 40 k-points): 11 s on 4 vCPUs (AMD EPYC).", "r²SCAN single point with band energies, 6 runs (10 atoms, 196 k-points): from 10 s (bands at 228 k-points) to 21 s (bands at 320 k-points) on 16 vCPUs (AMD EPYC), summing to 1.7 min.", "BoltzTraP2, band interpolation and Boltzmann transport, 4 runs (10 atoms, 11 bands): from 5 s (40 irreducible k-points) to 9 s (594 irreducible k-points) on 4 vCPUs (Intel Xeon), summing to 24 s.", "Together these used 30 vCPU-minutes."]}}